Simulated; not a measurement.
{"formula": "AuNbF10", "space_group": "P-1", "property": "orbital make-up of the electronic states", "method": {"name": "r²SCAN+rVV10, with Löwdin's projections of the states", "program": "our DFT code", "known_error": "In our tests on 61 crystals, our DFT code and VASP agreed within 0.05 eV on a centre and 1 point on a share nine times in ten, but another choice of orbitals often changes a share by 10 to 60% of itself, and typically moves a centre by 0.1 eV, or by 0.3 for an early metal's d and 0.7 for a metal's p."}, "notes": ["Our DFT code projects the states on free atoms' orbitals, made orthogonal by Löwdin's method, and our own script averages over energy, so counts and shares are approximate.", "A shell's centre is the mean energy of the middle 80% of its filled states, over all its element's atoms, and its marks are the means around their 10% and 90% points. Its count includes its share of the bonds, so a formally empty shell has one too.", "What a shell has below the lowest energy that is counted, as in the 2s bands of N, O and F, is left out, so its count can be short.", "Energies are from the valence-band top, and states are counted down to −12 eV. A shell may have gaps between its marks, so its centre is a mean and needn't be a level. Weight in a distant band can pull a mark far out, and the centre too.", "The shares of the highest filled and the lowest empty state are means over any states that are degenerate with them. Those within 0.3 eV can differ, since a flatter band nearby can outweigh that state.", "The rest of the states lies in shells that aren't named, such as most elements' outer s, or in no orbital, as between the atoms. Most metals' empty p shells aren't projected on, so their neighbours' counts and shares take in part of that weight.", "These states are calculated without spin–orbit coupling, which would split Au 5d.", "The remaining notes are on the crystal's structure and ground state.", "In our tests on compounds of Rh, Ir, Pd, Pt or Au with oxygen or a halogen, the gap in r²SCAN+rVV10 was typically 30 to 50% narrower than HSE06's, which may itself be too wide."], "structure": {"cell": {"a": 5.687, "b": 6.938, "c": 9.418, "alpha": 85.34, "beta": 71.9, "gamma": 77.2}, "sites": [["Au", "2i", 0.0396, 0.2302, 0.3012], ["Nb", "2i", 0.3243, 0.1416, 0.7724], ["F", "2i", -0.0035, 0.2581, 0.859], ["F", "2i", 0.0906, 0.6858, 0.4976], ["F", "2i", 0.1696, 0.136, 0.1007], ["F", "2i", 0.1755, 0.9662, 0.6502], ["F", "2i", 0.218, 0.5814, 0.7481], ["F", "2i", 0.2504, 0.4133, 0.2585], ["F", "2i", 0.3007, 0.0291, 0.3534], ["F", "2i", 0.343, 0.9037, 0.8737], ["F", "2i", 0.3901, 0.2429, 0.5808], ["F", "2i", 0.5001, 0.7285, 0.1502]], "relaxed_in": "r²SCAN+rVV10", "starting_structure": "a guess, made by putting other elements into another crystal's structure, and relaxing or resizing it with learned potentials"}, "values": {"filled_shells": {"Au 5d": {"electrons_per_atom": 7.9, "centre_eV": -5.15, "lower_mark_eV": -7.0, "upper_mark_eV": -0.4}, "Nb 4d": {"electrons_per_atom": 2.2, "centre_eV": -4.15, "lower_mark_eV": -5.3, "upper_mark_eV": -3.4}, "F 2p": {"electrons_per_atom": 5.4, "centre_eV": -2.54, "lower_mark_eV": -5.1, "upper_mark_eV": -0.8}}, "shares_within_0.3_eV_of_the_valence_band_top_percent": {"F 2p": 78, "Au 5d": 21, "the rest": 1}, "shares_within_0.3_eV_of_the_conduction_band_bottom_percent": {"F 2p": 53, "Au 5d": 41, "Nb 4d": 1, "the rest": 4}, "shares_of_the_highest_filled_state_percent": {"F 2p": 80, "Au 5d": 19, "the rest": 1}, "shares_of_the_lowest_empty_state_percent": {"F 2p": 52, "Au 5d": 42, "Nb 4d": 1, "the rest": 5}}, "ground_state": {"method": "r²SCAN+rVV10", "program": "our DFT code", "energy_above_hull_meV_per_atom": 0, "magnetic_order": "none"}, "run_times": {"this_property": ["Our DFT code, r²SCAN+rVV10 single point with density of states (24 atoms, 60 k-points, 616-point k-mesh for the density of states): 78 s on 16 vCPUs (AMD EPYC)."]}}